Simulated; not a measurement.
{"formula": "Y3BiO7", "space_group": "P-1", "property": "band gap", "method": {"name": "HSE06, without phonons or spin–orbit coupling, but for the values that name the coupling", "program": "dft", "known_error": "In our tests on 150 semiconductors to which it gave 1 to 4 eV, HSE06 missed the measured gap by 0.3 eV on average, and was up to about 1 eV too narrow in ionic ones."}, "notes": ["HSE06's band edges were sought on its k-mesh, at points where the ground state's bands lie at or near their edges, and where its own levels pointed to a narrower gap. So a place that symmetry doesn't fix is usually taken from those bands, and is only rough.", "The change that spin–orbit coupling makes to the gap is from HSE06 made self-consistent with it.", "Coordinates of k are in the reciprocal axes of the conventional cell."], "caution": "The crystal's structure or ground state is in some doubt; see the notes after the results.", "values": {"band_gap_eV": 3.05, "gap_type": "indirect", "valence_top_at": "near k = (−0.48, 0.11, 0.36)", "conduction_bottom_at": "Γ", "least_direct_gap_eV": 3.16, "least_direct_gap_at": "Γ", "band_gap_with_spin_orbit_eV": 3.09, "least_direct_gap_with_spin_orbit_eV": 3.2}, "structure": {"cell": {"a": 6.497, "b": 6.488, "c": 7.643, "alpha": 73.1, "beta": 89.69, "gamma": 81.3}, "sites": [["Y", "2i", 0.2651, 0.4768, 0.3869], ["Y", "2i", 0.271, 0.4629, 0.8827], ["Y", "2i", 0.462, 0.9944, 0.2516], ["Bi", "1a", 0, 0, 0], ["Bi", "1b", 0, 0, 0.5], ["O", "2i", 0.0672, 0.6517, 0.6206], ["O", "2i", 0.0741, 0.6708, 0.0366], ["O", "2i", 0.1209, 0.9013, 0.2754], ["O", "2i", 0.2964, 0.0712, 0.5145], ["O", "2i", 0.2996, 0.0759, 0.9517], ["O", "2i", 0.4436, 0.3515, 0.1671], ["O", "2i", 0.4545, 0.3624, 0.6555]], "relaxed_in": "r²SCAN", "starting_structure": "a guess, made by putting other elements into another crystal's structure, and relaxing or resizing it with learned potentials"}, "ground_state": {"method": "r²SCAN", "program": "dft", "energy_above_hull_meV_per_atom": 0, "band_gap_eV": 2.09, "band_gap_with_spin_orbit_eV": 2.13, "magnetic_order": "none"}, "notes_on_the_results": {"notes": ["The remaining notes are on the crystal's structure and ground state.", "Learned potentials relaxed some other structures of this formula and put them higher, and DFT didn't calculate them, so one may still be lower."]}, "run_times": {"this_property": ["HSE06 single point with band energies, 2 runs (22 atoms, bands at 1 k-point): 22 s (18 k-points) and 32 s (36 k-points) on 16 vCPUs (AMD EPYC).", "HSE06+SOC single point with band energies (22 atoms, 18 k-points, bands at 1 k-point): 2.1 min on 32 vCPUs (AMD EPYC).", "Together these used 81 vCPU-minutes."]}}